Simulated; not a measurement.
{"series": "The size of a vacancy of P in crystals with a gap, at the charge -1", "what_changes": "the host", "about": "These values are gathered from the members' own records, and the series may have further members that aren't given here. A pair of members is compared in the methods that have both. The methods disagree on it if two put it in opposite orders, each by more than any stated margin, and it's otherwise too close to tell if one is within that margin. Signs are counted likewise. A percentage is null where the mean size is within the margin. Agreement between methods doesn't show that they're right.", "quantities": [{"quantity": "the relaxation volume with the Fermi level tied to the valence band's edge, in Å³", "methods_and_checks": ["Plane-wave PAW DFT, from supercells' stresses, with each method on its own lattice. Against measurements, and as a share of their mean size, HSE06 missed the volumes of 12 dopants in Si, Ge, GaAs and diamond by 20% on average, the pressure shifts of 16 levels in Si, Ge, GaAs and InP by 19%, and the traceless dipoles of 6 defects in Si and diamond by 26%, with every clear sign right. Most of those levels' shifts are largely the band's own. No other host was checked, and so no oxide or nitride."], "members": [{"member": "zinc-blende GaP", "HSE06": -20.6, "DD-r²SCAN": -20.1, "r²SCAN": -20.3}, {"member": "zinc-blende InP", "HSE06": -24.5, "DD-r²SCAN": -24.9, "r²SCAN": -25.1}], "agreement": {"margin": 0.7, "all methods": {"on_each_member's_sign": {"agree": 2, "disagree": 0}, "on_each_pair's_order": {"agree": 1, "disagree": 0}}, "DD-r²SCAN against HSE06": {"on_each_member's_sign": {"agree": 2, "disagree": 0}, "on_each_pair's_order": {"agree": 1, "disagree": 0}, "mean_difference": 0.05, "mean_absolute_difference_as_percent_of_the_mean_size": 2.0, "mean_absolute_difference_in_changes_between_members_as_percent_of_their_mean_size": 23.1}, "r²SCAN against HSE06": {"on_each_member's_sign": {"agree": 2, "disagree": 0}, "on_each_pair's_order": {"agree": 1, "disagree": 0}, "mean_difference": -0.15, "mean_absolute_difference_as_percent_of_the_mean_size": 2.0, "mean_absolute_difference_in_changes_between_members_as_percent_of_their_mean_size": 23.1}}}]}